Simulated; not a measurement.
{"material": "Pm-3m NiAl(110) on R3m BaTiO₃(11-20)", "family": "metals on semiconductors and insulators", "design": {"substrate": "BaTiO3 R3m", "film": "NiAl", "fit": 1}, "method": "One abrupt interface between two stoichiometric slabs in vacuum, at 0 K, with the film strained to the substrate. Indices are on the axes of each space group's standard setting. Each crystal was relaxed beforehand in r²SCAN+rVV10 in VASP. The learned potential PET-MAD ranked its faces and endings, and with D3 chose the arrangement, and but for magnetic metals and some other magnets set the film's thinning and inner displacements and each slab's far face, which DFT holds as they are. r²SCAN+rVV10 in our DFT code (PAW, 480 eV, dipole correction) relaxed up to 6 Å on each side of the interface, and the same atoms of each slab alone, for up to three pairs of endings. The values are those of the pair with the highest work of separation less the cost of its two cuts, which is the potential's less what the bare slabs gain in DFT. Band edges are those of the unstrained bulk crystals in HSE06, plus any spin–orbit shift from r²SCAN in VASP, lined up by the atoms' potentials in each slab's middle, and followed to the interface along any field there.", "check_against_measurements": {"summary": "The barriers were compared with published measurements on 249 pairs, whatever face was measured and with a pair's two barriers related by its measured gap, and were 0.45 eV off for electrons and 0.53 for holes (root mean square), with the largest misses on wide gaps. Their differences between two substrates under one metal beat predicting none, though for electrons only narrowly without the gaps of over 5 eV, but those between two metals on one substrate didn't: they were 0.44 eV off against 0.38, though 70% of those measured at 0.2 eV or more had the right sign. The works were compared with those of 62 pairs, mostly from liquid drops on ceramics or glass and then raised by 28% (the median by which the solid metals' calculated surface energies exceed their liquids' measured surface tensions), and were 0.76 J/m² too high on average, most of all on nitrides, SiC and diamond, and their differences were worse than predicting none (1.04 against 0.54 J/m²). The dipole is unchecked. Where two metals' barriers were calculated to differ by 0.65 eV or more, the measured difference was typically a third of that, so a ranking of metals is the calculation's, and may not hold in real contacts. The 25 electron barriers that were calculated at 0.6 eV or less, with 1.5 eV or more for holes, were 0.5 eV too low on average. About a fifth of the library was added after this comparison: most of its magnets, ordered alloys and semimetals, every crystal of over 24 atoms, and those with Pr, Nd or a noble gas. Eleven electron barriers with those metals, seven of them Cr's, were then 0.77 eV off, or 0.43 without Cr on BN, which was 2.2 eV too low. Three more were stopped unfinished.", "properties": {"electron barrier": {"bar": "missed, with an error in a change of substrate of 0.63 eV, against a bar of 0.40 and 1.31 for predicting no change", "least_change_taken_as_resolved": "0.65 eV"}, "hole barrier": {"bar": "missed, with an error in a change of substrate of 0.80 eV, against a bar of 0.40 and 1.71 for predicting no change", "least_change_taken_as_resolved": "0.8 eV"}}, "failed": {"a barrier's change between two metals on one substrate": "an error of 0.44 eV, against a bar of 0.40 and 0.38 for predicting no change", "work of separation": "an error in a change of 1.04 J/m², against a bar of 0.45 and 0.54 for predicting no change"}}, "known_limit": "Against measurements of liquid metals on crystals with a gap, this method's works of separation did worse than predicting no change. They are those of ideal, clean faces, and can be many times the measured ones, above all on diamond, SiC and nitrides.", "warnings": ["Nothing tests how far the two crystals would react in time, or whether this interface could be grown. Other faces, endings or oxygen contents can give very different values."], "caution": "Some of these results are doubtful; see the notes after them.", "substrate": {"formula": "BaTiO3", "space_group": "R3m", "lattice_lengths_A": [5.654, 5.654, 6.944], "face": "(11-20)", "cells_in_the_ending": 1, "outer_planes_before_relaxing": "O, BaTiO at 1.4 Å, O₂ at 2.8 Å (the cut goes through a plane of O₂, and leaves it partly filled, with O)", "on_the_relaxed_bare_face": "each element's outermost atom lies at a depth of 0.0 Å for O, 1.0 Å for Ba and 1.2 Å for Ti", "hse06_gap_eV": 3.67, "r2scan_rvv10_gap_without_spin_orbit_coupling_eV": 2.6, "spin_orbit_coupling_included": true, "bare_ionisation_energy_eV": 7.02, "bare_electron_affinity_eV": 3.35}, "film": {"formula": "NiAl", "space_group": "Pm-3m", "lattice_lengths_A": [2.857, 2.857, 2.857], "face": "(110)", "cells_in_the_ending": 1, "outer_planes_before_relaxing": "NiAl, NiAl at 2.0 Å", "on_the_relaxed_bare_face": "each element's outermost atom lies at a depth of 0.0 Å for Al and 0.2 Å for Ni", "note": "The lattice lengths are the unstrained crystal's, and the bare levels the strained film's.", "bare_work_function_eV": 4.85}, "fit": "2 cells of NiAl(110) on 1 of BaTiO₃(11-20), with [1-10] along [1-10-1], in 22.7 Å² and 59 atoms; the film is strained by −0.8% and −1.1% in the plane and +0.6% along its normal", "values": {"electron_barrier_eV": 0.19, "hole_barrier_eV": 3.47, "work_of_separation_J_per_m2": 1.31, "shortest_distance_across_A": 1.81, "interface_dipole_eV": 1.31}, "standard_errors": {"electron_barrier_eV": 0.2, "hole_barrier_eV": 0.2, "interface_dipole_eV": 0.2}, "definitions": {"electron_barrier_eV": "The substrate's conduction edge less the Fermi level.", "hole_barrier_eV": "The Fermi level less the substrate's valence edge.", "work_of_separation_J_per_m2": "The energy to part the interface into two relaxed slabs, with the film still strained.", "shortest_distance_across_A": "The shortest distance between an atom of the substrate and one of the film.", "interface_dipole_eV": "How far joining raises the film's levels against the substrate's, from where a common vacuum level puts them.", "standard_errors": "Rough allowances for tied endings, a field in a slab, charge in r²SCAN's bands or a semimetal's gap on the k-mesh. They aren't statistical, and leave out the method's own error."}, "search": ["the learned potential PET-MAD, with D3's dispersion, relaxed 32 placings, and has a work of separation of 1.38 J/m² for this one", "BaTiO₃ ends, before relaxing and in one cell of its face, in O, BaTiO at 1.4 Å, O₂ at 2.8 Å (the cut goes through a plane of O₂, and leaves it partly filled, with O)", "NiAl ends, before relaxing and in one cell of its face, in NiAl, NiAl at 2.0 Å"], "other_endings": [], "bonding": "shortest distance across 1.81 Å (Al–O, the film's atom first); contacts within 1.17 times their covalent radii and 0.7 Å of both atoms' shortest: Al–O 4.4 per nm² at 1.81 Å, Ni–Ba 4.4 per nm² at 3.37 Å", "structure": {"cell_A": [[4.002, 0.0, 0.0], [0.015, 5.664, 0.0], [0.0, 0.0, 44.8]], "symbols": "O Ba Ti O O O Ba Ti O O O Ba Ti O O O Ba Ti O O O Ba Ti O O O Ba Ti O O O Ba Ti O O Ni Al Ni Al Ni Al Ni Al Ni Al Ni Al Ni Al Ni Al Ni Al Ni Al Ni Al Ni Al", "substrate_atoms": 35, "positions_from_the_learned_potential_A": [[1.98, 4.23, 6.55], [4.0, 5.64, 7.58], [2.0, 3.03, 7.81], [3.96, 2.67, 7.73], [1.97, 4.16, 9.22], [1.96, 1.24, 9.07], [4.01, 2.82, 10.58], [2.06, 0.08, 10.52], [3.94, 5.61, 10.53], [1.96, 1.34, 11.94], [1.97, 4.17, 11.98], [4.01, 5.66, 13.38], [2.05, 2.89, 13.38], [3.94, 2.77, 13.38], [1.97, 4.17, 14.77], [1.96, 1.34, 14.81], [4.01, 2.83, 16.2], [2.04, 0.05, 16.2], [3.95, 5.6, 16.2], [1.96, 1.34, 17.6], [1.97, 4.17, 17.63], [4.01, 5.66, 19.03], [2.05, 2.89, 19.03], [3.94, 2.77, 19.03], [1.97, 4.17, 20.45], [1.97, 1.33, 20.53], [0.01, 2.78, 21.81], [2.06, 0.02, 21.87], [3.93, 5.58, 21.91], [1.93, 1.21, 23.39], [1.97, 4.11, 23.24], [4.0, 5.57, 24.89], [2.07, 2.86, 24.53], [3.92, 2.63, 24.62], [1.94, 4.03, 25.95], [1.93, 2.64, 38.1], [3.94, 4.06, 38.25], [3.93, 2.64, 36.11], [1.94, 4.06, 36.17], [1.93, 2.64, 34.14], [3.94, 4.05, 34.13], [3.94, 2.64, 32.1], [1.94, 4.05, 32.11], [1.94, 2.66, 30.08], [3.94, 4.05, 30.08], [3.94, 2.6, 28.19], [1.94, 4.06, 27.75], [1.94, 5.47, 38.1], [3.93, 1.22, 38.25], [3.94, 5.47, 36.11], [1.93, 1.22, 36.17], [1.94, 5.47, 34.14], [3.93, 1.22, 34.13], [3.94, 5.47, 32.1], [1.93, 1.22, 32.11], [1.94, 5.45, 30.1], [3.93, 1.23, 30.12], [3.94, 5.5, 28.22], [1.93, 1.21, 28.04]], "relaxed_positions_A": [[1.98, 4.23, 6.55], [4.0, 5.64, 7.58], [2.0, 3.03, 7.81], [3.96, 2.67, 7.73], [1.97, 4.16, 9.22], [1.96, 1.24, 9.07], [4.01, 2.82, 10.58], [2.06, 0.08, 10.52], [3.94, 5.61, 10.53], [1.96, 1.34, 11.94], [1.97, 4.17, 11.98], [4.01, 5.66, 13.38], [2.05, 2.89, 13.38], [3.94, 2.77, 13.38], [1.97, 4.17, 14.77], [1.96, 1.34, 14.81], [4.01, 2.83, 16.2], [2.04, 0.05, 16.2], [3.95, 5.6, 16.2], [1.96, 1.34, 17.6], [1.97, 4.17, 17.63], [4.01, 5.66, 19.03], [2.05, 2.89, 19.03], [3.94, 2.77, 19.03], [1.97, 4.18, 20.43], [1.96, 1.35, 20.52], [0.01, 2.78, 21.82], [2.05, 0.02, 21.86], [3.93, 5.58, 21.89], [1.93, 1.21, 23.39], [1.97, 4.11, 23.22], [3.99, 5.56, 24.86], [2.06, 2.87, 24.53], [3.92, 2.65, 24.59], [1.94, 4.05, 25.94], [1.93, 2.64, 38.13], [3.94, 4.06, 38.28], [3.93, 2.64, 36.15], [1.94, 4.06, 36.2], [1.93, 2.64, 34.17], [3.94, 4.06, 34.16], [3.93, 2.65, 32.12], [1.94, 4.05, 32.12], [1.93, 2.66, 30.07], [3.94, 4.05, 30.08], [3.93, 2.6, 28.21], [1.94, 4.06, 27.75], [1.94, 5.47, 38.13], [3.93, 1.23, 38.28], [3.94, 5.47, 36.15], [1.93, 1.23, 36.2], [1.94, 5.47, 34.17], [3.93, 1.23, 34.16], [3.94, 5.47, 32.11], [1.93, 1.23, 32.12], [1.94, 5.46, 30.1], [3.93, 1.23, 30.14], [3.94, 5.52, 28.23], [1.93, 1.21, 28.04]], "largest_force_eV_per_A": 0.027}, "notes_on_the_results": {"warnings": ["BaTiO₃'s bare levels, and so the dipole, are those of its partly filled plane, and may be far from a real surface's. So may the line-up, where the crystals hardly bond.", "The Fermi level has reached r²SCAN's own conduction band, whose carriers hold it back, so the barriers are less sure. The edges are read just behind the relaxed atoms."]}, "run_times": ["structure search with the learned potential PET-MAD and D3 (59 atoms): 112 s on 16 vCPUs (Intel Xeon).", "r²SCAN+rVV10 potentials and edges of a bulk crystal in our DFT code (5 atoms): 8 s on 16 vCPUs (Intel Xeon).", "HSE06 band edges of a bulk crystal in our DFT code (5 atoms): 6 s on 16 vCPUs (AMD EPYC).", "r²SCAN+rVV10 relaxation of a slab in our DFT code, 3 runs (24 to 59 atoms): 26 to 114 s each on 16 vCPUs (AMD EPYC).", "r²SCAN+rVV10 single point of a slab in our DFT code, 3 runs (24 to 59 atoms): 16 to 84 s each on 16 vCPUs (AMD EPYC)."]}